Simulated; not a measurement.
{"material": "F-43m HoNiSb(100) on Cmcm CaPtO₃(011)", "family": "junctions of semiconductors and insulators", "design": {"substrate": "CaPtO3", "film": "HoNiSb", "fit": 1}, "method": "One abrupt interface between two stoichiometric slabs in vacuum, at 0 K, with the film strained to the substrate. Indices are on the axes of each space group's standard setting. Each crystal was relaxed beforehand in r²SCAN+rVV10 in VASP. The learned potential PET-MAD ranked its faces and endings, and with D3 chose the arrangement, and but for magnetic metals and some other magnets set the film's thinning and inner displacements and each slab's far face, which DFT holds as they are. r²SCAN+rVV10 in our DFT code (PAW, 480 eV, dipole correction) relaxed up to 6 Å on each side of the interface, and the same atoms of each slab alone, for up to three pairs of endings. The values are those of the pair with the highest work of separation less the cost of its two cuts, which is the potential's less what the bare slabs gain in DFT. Band edges are those of the unstrained bulk crystals in HSE06, plus any spin–orbit shift from r²SCAN in VASP, lined up by the atoms' potentials in each slab's middle, and followed to the interface along any field there.", "check_against_measurements": {"summary": "The valence offsets were compared with published measurements on 103 pairs, whatever face was measured, and the conduction offsets on 40, many of them derived from measured gaps. They were 0.91 and 0.93 eV off (root mean square). Half of the valence offsets were within 0.38 eV, but 19 missed by over 1 eV, and the worst by 3.9 eV. Sorted afterwards, those with a face that is said to be made neutral by a partly filled plane, or with a warning of a field, did no better than predicting no change, and those with a gap of over 6 eV were about 1.2 eV off. The work and the dipole are unchecked. About a fifth of the library was added after this comparison: most of its magnets, ordered alloys and semimetals, every crystal of over 24 atoms, and those with Pr, Nd or a noble gas.", "properties": {"valence offset": {"bar": "missed, with a mean error in a change of 0.92 eV, against a bar of 0.35 and 1.76 for predicting no change", "least_change_taken_as_resolved": "0.95 eV"}, "conduction offset": {"bar": "missed, with a mean error in a change of 0.70 eV, against a bar of 0.35 and 1.42 for predicting no change", "least_change_taken_as_resolved": "0.95 eV"}}}, "known_limit": "Where our DFT code holds a lanthanide's 4f shell in the core, it uses pslibrary's PAW files with an added f projector. That projector was set by agreement with VASP, so a repeat in VASP isn't wholly independent. Our DFT code often warns that a k-mesh, which is shifted off Γ, lacks the crystal's symmetry. For 107 bulk crystals with that warning, the HSE06 gaps were within 0.1 eV of VASP's. Its effect on the slabs is untested.", "warnings": ["The 4f electrons of Ho are held in the core, as for a trivalent atom, by pslibrary's PAW files with an added f projector that was set by agreement with VASP.", "Nothing tests how far the two crystals would react in time, or whether this interface could be grown. Other faces, endings or oxygen contents can give very different values."], "caution": "Some of these results are doubtful; see the notes after them.", "substrate": {"formula": "CaPtO3", "space_group": "Cmcm", "lattice_lengths_A": [3.142, 9.849, 7.357], "face": "(011)", "cells_in_the_ending": 1, "outer_planes_before_relaxing": "O₂, O at 0.6 Å, Ca₂Pt₂ at 1.0 Å, O at 1.5 Å", "on_the_relaxed_bare_face": "each element's outermost atom lies at a depth of 0.0 Å for O, 0.8 Å for Ca and 0.9 Å for Pt", "hse06_gap_eV": 3.11, "r2scan_rvv10_gap_without_spin_orbit_coupling_eV": 1.64, "spin_orbit_coupling_included": true, "bare_ionisation_energy_eV": 7.15, "bare_electron_affinity_eV": 4.04}, "film": {"formula": "HoNiSb", "space_group": "F-43m", "lattice_lengths_A": [6.273, 6.273, 6.273], "face": "(100)", "cells_in_the_ending": 2, "outer_planes_before_relaxing": "Ni, Ho₂Sb₂ at 1.6 Å", "on_the_relaxed_bare_face": "each element's outermost atom lies at a depth of 0.0 Å for Ni, 1.1 Å for Sb and 1.2 Å for Ho", "note": "The lattice lengths are the unstrained crystal's, and the bare levels the strained film's.", "hse06_gap_eV": 0.41, "r2scan_rvv10_gap_without_spin_orbit_coupling_eV": 0.39, "spin_orbit_coupling_included": true, "bare_ionisation_energy_eV": 3.81, "bare_electron_affinity_eV": 3.4}, "fit": "4 cells of HoNiSb(100) on 2 of CaPtO₃(011), with [010] along [100], in 77.3 Å² and 256 atoms; the film is strained by +0.2% and −2.0% in the plane and +0.6% along its normal", "values": {"valence_offset_eV": 1.8, "conduction_offset_eV": -0.89, "work_of_separation_J_per_m2": 2.66, "shortest_distance_across_A": 1.95, "interface_dipole_eV": -1.53, "alignment": "straddling (type I), with the lower conduction edge in HoNiSb and the higher valence edge in HoNiSb"}, "standard_errors": {}, "definitions": {"valence_offset_eV": "The film's valence edge less the substrate's.", "conduction_offset_eV": "The film's conduction edge less the substrate's.", "work_of_separation_J_per_m2": "The energy to part the interface into two relaxed slabs, with the film still strained.", "shortest_distance_across_A": "The shortest distance between an atom of the substrate and one of the film.", "interface_dipole_eV": "How far joining raises the film's levels against the substrate's, from where a common vacuum level puts them."}, "search": ["the learned potential PET-MAD, with D3's dispersion, relaxed 32 placings, and has a work of separation of 2.62 J/m² for this one", "CaPtO₃ ends, before relaxing and in one cell of its face, in O₂, O at 0.6 Å, Ca₂Pt₂ at 1.0 Å, O at 1.5 Å", "HoNiSb(100) is made neutral by a partly filled outer plane, and ends, before relaxing and in 2 cells of its face, in Ni, Ho₂Sb₂ at 1.6 Å", "the potential has no spin, and was given Y in place of Ho"], "other_endings": [], "bonding": "shortest distance across 1.95 Å (Ni–O, the film's atom first); contacts within 1.17 times their covalent radii and 0.7 Å of both atoms' shortest: Ni–O 3.9 per nm² at 1.95–2.13 Å, Ho–O 6.5 per nm² at 2.14–2.28 Å, Ho–Pt 2.6 per nm² at 2.85–2.89 Å", "structure": {"cell_A": [[6.284, 0.0, 0.0], [0.0, 12.293, 0.0], [0.0, 0.0, 64.0]], "symbols": "O O O Ca Pt Pt Ca O O O O O O Ca Pt Pt Ca O O O O O O Ca Pt Pt Ca O O O O O O Ca Pt Pt Ca O O O O O O Ca Pt Pt Ca O O O O O O Ca Pt Pt Ca O O O O O O Ca Pt Pt Ca O O O O O O Ca Pt Pt Ca O O O O O O Ca Pt Pt Ca O O O O O O Ca Pt Pt Ca O O O O O O Ca Pt Pt Ca O O O O O O Ca Pt Pt Ca O O O O O O Ca Pt Pt Ca O O O O O O Ca Pt Pt Ca O O O O O O Ca Pt Pt Ca O O O O O O Ca Pt Pt Ca O O O Ni Ho Sb Ho Sb Ni Ni Ho Sb Ho Sb Ni Ni Ho Sb Ho Sb Ni Ni Ho Sb Ho Sb Ni Ni Ho Sb Ho Sb Ni Ni Ho Sb Ho Sb Ni Ni Ho Sb Ho Sb Ni Ni Ho Sb Ho Sb Ni Ni Ho Sb Ho Sb Ni Ni Ho Sb Ho Sb Ni Ni Ho Sb Ho Sb Ni Ni Ho Sb Ho Sb Ni Ni Ho Sb Ho Sb Ni Ni Ho Sb Ho Sb Ni Ni Ho Sb Ho Sb Ni Ni Ho Sb Ho Sb Ni", "substrate_atoms": 160, "positions_from_the_learned_potential_A": [[1.57, 2.18, 7.71], [6.28, 4.69, 7.65], [6.28, 7.94, 8.1], [1.57, 0.0, 8.78], [0.0, 3.03, 8.64], [1.57, 9.11, 8.59], [1.57, 5.94, 8.54], [6.28, 10.44, 8.87], [6.28, 1.27, 9.66], [1.57, 3.84, 9.71], [0.0, 6.23, 10.55], [1.57, 8.82, 10.58], [1.57, 11.92, 11.14], [3.14, 3.97, 11.55], [1.57, 7.05, 11.56], [6.28, 0.86, 11.61], [0.0, 10.12, 11.64], [1.57, 2.08, 12.08], [1.57, 5.31, 12.57], [0.0, 7.87, 12.6], [1.57, 10.2, 13.5], [3.14, 0.47, 13.56], [3.14, 3.63, 14.06], [1.57, 7.92, 14.53], [0.0, 11.01, 14.54], [1.57, 4.86, 14.54], [1.57, 1.8, 14.55], [0.0, 6.09, 15.02], [0.0, 9.25, 15.52], [1.57, 11.82, 15.58], [3.14, 1.85, 16.45], [1.57, 4.41, 16.5], [1.57, 7.58, 17.01], [3.14, 11.87, 17.48], [1.57, 2.66, 17.49], [0.0, 8.81, 17.49], [0.0, 5.74, 17.49], [1.57, 10.03, 17.97], [1.57, 0.9, 18.47], [0.0, 3.47, 18.53], [1.57, 5.79, 19.4], [0.0, 8.36, 19.45], [0.0, 11.52, 19.95], [1.57, 3.52, 20.43], [0.0, 6.6, 20.43], [1.57, 0.46, 20.43], [1.57, 9.69, 20.44], [0.0, 1.68, 20.92], [0.0, 4.85, 21.42], [1.57, 7.41, 21.47], [0.0, 9.74, 22.34], [1.57, 0.01, 22.4], [1.57, 3.18, 22.9], [3.14, 7.47, 23.37], [1.57, 10.55, 23.38], [0.0, 4.4, 23.38], [0.0, 1.34, 23.39], [1.57, 5.63, 23.86], [1.57, 8.79, 24.37], [0.0, 11.36, 24.42], [1.57, 1.35, 25.24], [0.0, 3.94, 25.32], [6.28, 7.15, 25.83], [1.57, 11.55, 26.39], [6.28, 2.14, 26.26], [1.57, 8.35, 26.33], [1.57, 5.24, 26.28], [6.28, 9.59, 26.86], [6.27, 0.48, 27.39], [1.57, 2.92, 27.3], [0.01, 5.18, 28.2], [1.54, 7.76, 28.31], [1.55, 10.77, 29.78], [3.13, 2.53, 29.03], [1.58, 5.94, 29.23], [6.23, 12.06, 30.07], [6.28, 9.13, 29.12], [1.49, 1.09, 30.32], [1.66, 4.13, 30.21], [3.14, 6.65, 30.32], [4.71, 2.18, 7.71], [3.14, 4.69, 7.65], [3.14, 7.94, 8.1], [4.71, 0.0, 8.78], [3.14, 3.03, 8.64], [4.71, 9.11, 8.59], [4.71, 5.94, 8.54], [3.14, 10.44, 8.87], [3.14, 1.27, 9.66], [4.71, 3.84, 9.71], [3.14, 6.23, 10.55], [4.71, 8.82, 10.58], [4.71, 11.92, 11.14], [6.28, 3.97, 11.55], [4.71, 7.05, 11.56], [3.14, 0.86, 11.61], [3.14, 10.12, 11.64], [4.71, 2.08, 12.08], [4.71, 5.31, 12.57], [3.14, 7.87, 12.6], [4.71, 10.2, 13.5], [6.28, 0.47, 13.56], [6.28, 3.63, 14.06], [4.71, 7.92, 14.53], [3.14, 11.01, 14.54], [4.71, 4.86, 14.54], [4.71, 1.8, 14.55], [3.14, 6.09, 15.02], [3.14, 9.25, 15.52], [4.71, 11.82, 15.58], [6.28, 1.85, 16.45], [4.71, 4.41, 16.5], [4.71, 7.58, 17.01], [6.28, 11.87, 17.48], [4.71, 2.66, 17.49], [3.14, 8.81, 17.49], [3.14, 5.74, 17.49], [4.71, 10.03, 17.97], [4.71, 0.9, 18.47], [3.14, 3.47, 18.53], [4.71, 5.79, 19.4], [3.14, 8.36, 19.45], [3.14, 11.52, 19.95], [4.71, 3.52, 20.43], [3.14, 6.6, 20.43], [4.71, 0.46, 20.43], [4.71, 9.69, 20.44], [3.14, 1.68, 20.92], [3.14, 4.85, 21.42], [4.71, 7.41, 21.47], [3.14, 9.74, 22.34], [4.71, 0.01, 22.4], [4.71, 3.18, 22.9], [6.28, 7.47, 23.37], [4.71, 10.55, 23.38], [3.14, 4.4, 23.38], [3.14, 1.34, 23.39], [4.71, 5.63, 23.86], [4.71, 8.79, 24.37], [3.14, 11.36, 24.42], [4.71, 1.36, 25.24], [3.14, 3.94, 25.32], [3.14, 7.15, 25.84], [4.7, 11.56, 26.34], [3.14, 2.15, 26.26], [4.71, 8.35, 26.33], [4.72, 5.24, 26.28], [3.14, 9.57, 26.9], [3.14, 0.52, 27.44], [4.71, 2.92, 27.31], [3.15, 5.21, 28.19], [4.7, 7.76, 28.32], [4.66, 10.68, 30.05], [0.02, 2.85, 29.04], [4.72, 5.95, 29.25], [3.08, 12.05, 30.22], [3.1, 9.04, 29.24], [4.7, 1.14, 30.32], [4.56, 4.08, 30.22], [0.02, 6.78, 30.35], [1.78, 6.09, 56.35], [0.15, 4.5, 55.12], [0.22, 7.62, 55.15], [3.42, 7.68, 55.12], [3.35, 10.71, 55.15], [4.92, 6.09, 53.53], [1.78, 9.16, 53.53], [3.35, 4.55, 51.96], [3.36, 7.63, 51.96], [0.21, 7.62, 51.96], [0.21, 4.54, 51.96], [1.78, 6.09, 50.37], [4.92, 9.16, 50.37], [0.21, 10.7, 48.8], [0.21, 7.62, 48.8], [3.35, 7.62, 48.8], [3.35, 10.7, 48.8], [4.92, 6.09, 47.22], [1.78, 9.16, 47.22], [3.35, 10.7, 45.64], [3.35, 7.62, 45.64], [0.21, 7.62, 45.64], [0.21, 10.7, 45.64], [1.78, 6.09, 44.06], [4.92, 9.16, 44.06], [0.21, 4.55, 42.48], [0.21, 7.62, 42.48], [3.35, 7.62, 42.48], [3.35, 4.55, 42.48], [4.92, 6.09, 40.91], [1.78, 9.16, 40.91], [3.35, 10.7, 39.33], [3.35, 7.62, 39.33], [0.21, 7.62, 39.33], [0.21, 10.7, 39.33], [1.78, 6.09, 37.75], [4.92, 9.16, 37.75], [0.21, 10.69, 36.2], [0.21, 7.6, 36.06], [3.36, 7.61, 36.16], [3.35, 10.71, 36.14], [4.89, 6.06, 34.42], [1.75, 9.13, 34.57], [3.22, 10.92, 32.91], [3.36, 7.75, 33.04], [0.19, 7.4, 32.51], [6.28, 4.32, 33.14], [4.77, 9.42, 31.61], [1.78, 12.24, 56.35], [0.15, 10.64, 55.12], [0.22, 1.47, 55.15], [3.42, 1.53, 55.12], [3.35, 4.56, 55.15], [4.92, 12.23, 53.53], [1.78, 3.02, 53.53], [3.35, 10.7, 51.96], [3.36, 1.48, 51.96], [0.21, 1.47, 51.96], [0.21, 10.69, 51.96], [1.78, 12.23, 50.37], [4.92, 3.01, 50.37], [0.21, 4.55, 48.8], [0.21, 1.48, 48.8], [3.35, 1.48, 48.8], [3.35, 4.55, 48.8], [4.92, 12.23, 47.22], [1.78, 3.01, 47.22], [3.35, 4.55, 45.64], [3.35, 1.48, 45.64], [0.21, 1.48, 45.64], [0.21, 4.55, 45.64], [1.78, 12.23, 44.06], [4.92, 3.01, 44.06], [0.21, 10.7, 42.48], [0.21, 1.48, 42.48], [3.35, 1.48, 42.48], [3.35, 10.7, 42.48], [4.92, 12.23, 40.91], [1.78, 3.01, 40.91], [3.35, 4.55, 39.33], [3.35, 1.48, 39.33], [0.21, 1.48, 39.33], [0.21, 4.55, 39.33], [1.78, 12.23, 37.75], [4.92, 3.01, 37.75], [0.19, 4.56, 36.19], [0.24, 1.48, 36.09], [3.36, 1.49, 36.24], [3.32, 4.56, 36.05], [4.98, 12.26, 34.58], [1.79, 3.06, 34.47], [3.03, 4.83, 31.71], [3.61, 1.72, 33.29], [0.64, 1.24, 32.46], [0.15, 10.6, 33.13], [4.96, 2.79, 31.59]], "relaxed_positions_A": [[1.57, 2.18, 7.71], [6.28, 4.69, 7.65], [6.28, 7.94, 8.1], [1.57, 0.0, 8.78], [0.0, 3.03, 8.64], [1.57, 9.11, 8.59], [1.57, 5.94, 8.54], [6.28, 10.44, 8.87], [6.28, 1.27, 9.66], [1.57, 3.84, 9.71], [0.0, 6.23, 10.55], [1.57, 8.82, 10.58], [1.57, 11.92, 11.14], [3.14, 3.97, 11.55], [1.57, 7.05, 11.56], [6.28, 0.86, 11.61], [0.0, 10.12, 11.64], [1.57, 2.08, 12.08], [1.57, 5.31, 12.57], [0.0, 7.87, 12.6], [1.57, 10.2, 13.5], [3.14, 0.47, 13.56], [3.14, 3.63, 14.06], [1.57, 7.92, 14.53], [0.0, 11.01, 14.54], [1.57, 4.86, 14.54], [1.57, 1.8, 14.55], [0.0, 6.09, 15.02], [0.0, 9.25, 15.52], [1.57, 11.82, 15.58], [3.14, 1.85, 16.45], [1.57, 4.41, 16.5], [1.57, 7.58, 17.01], [3.14, 11.87, 17.48], [1.57, 2.66, 17.49], [0.0, 8.81, 17.49], [0.0, 5.74, 17.49], [1.57, 10.03, 17.97], [1.57, 0.9, 18.47], [0.0, 3.47, 18.53], [1.57, 5.79, 19.4], [0.0, 8.36, 19.45], [0.0, 11.52, 19.95], [1.57, 3.52, 20.43], [0.0, 6.6, 20.43], [1.57, 0.46, 20.43], [1.57, 9.69, 20.44], [0.0, 1.68, 20.92], [0.0, 4.85, 21.42], [1.57, 7.41, 21.47], [0.0, 9.74, 22.34], [1.57, 0.01, 22.4], [1.57, 3.18, 22.9], [3.14, 7.47, 23.37], [1.57, 10.55, 23.38], [0.0, 4.4, 23.38], [0.0, 1.34, 23.39], [1.57, 5.63, 23.86], [1.57, 8.79, 24.37], [0.0, 11.36, 24.42], [1.58, 1.34, 25.24], [0.0, 3.94, 25.32], [6.28, 7.13, 25.84], [1.58, 11.55, 26.41], [6.29, 2.13, 26.26], [1.57, 8.34, 26.33], [1.57, 5.23, 26.28], [6.28, 9.58, 26.85], [6.28, 0.48, 27.37], [1.58, 2.9, 27.32], [0.0, 5.17, 28.18], [1.55, 7.75, 28.3], [1.56, 10.74, 29.75], [3.14, 2.52, 29.06], [1.58, 5.92, 29.22], [6.24, 12.05, 30.06], [6.29, 9.12, 29.13], [1.5, 1.09, 30.32], [1.69, 4.13, 30.19], [3.14, 6.62, 30.32], [4.71, 2.18, 7.71], [3.14, 4.69, 7.65], [3.14, 7.94, 8.1], [4.71, 0.0, 8.78], [3.14, 3.03, 8.64], [4.71, 9.11, 8.59], [4.71, 5.94, 8.54], [3.14, 10.44, 8.87], [3.14, 1.27, 9.66], [4.71, 3.84, 9.71], [3.14, 6.23, 10.55], [4.71, 8.82, 10.58], [4.71, 11.92, 11.14], [6.28, 3.97, 11.55], [4.71, 7.05, 11.56], [3.14, 0.86, 11.61], [3.14, 10.12, 11.64], [4.71, 2.08, 12.08], [4.71, 5.31, 12.57], [3.14, 7.87, 12.6], [4.71, 10.2, 13.5], [6.28, 0.47, 13.56], [6.28, 3.63, 14.06], [4.71, 7.92, 14.53], [3.14, 11.01, 14.54], [4.71, 4.86, 14.54], [4.71, 1.8, 14.55], [3.14, 6.09, 15.02], [3.14, 9.25, 15.52], [4.71, 11.82, 15.58], [6.28, 1.85, 16.45], [4.71, 4.41, 16.5], [4.71, 7.58, 17.01], [6.28, 11.87, 17.48], [4.71, 2.66, 17.49], [3.14, 8.81, 17.49], [3.14, 5.74, 17.49], [4.71, 10.03, 17.97], [4.71, 0.9, 18.47], [3.14, 3.47, 18.53], [4.71, 5.79, 19.4], [3.14, 8.36, 19.45], [3.14, 11.52, 19.95], [4.71, 3.52, 20.43], [3.14, 6.6, 20.43], [4.71, 0.46, 20.43], [4.71, 9.69, 20.44], [3.14, 1.68, 20.92], [3.14, 4.85, 21.42], [4.71, 7.41, 21.47], [3.14, 9.74, 22.34], [4.71, 0.01, 22.4], [4.71, 3.18, 22.9], [6.28, 7.47, 23.37], [4.71, 10.55, 23.38], [3.14, 4.4, 23.38], [3.14, 1.34, 23.39], [4.71, 5.63, 23.86], [4.71, 8.79, 24.37], [3.14, 11.36, 24.42], [4.71, 1.35, 25.23], [3.14, 3.94, 25.32], [3.14, 7.13, 25.85], [4.71, 11.56, 26.36], [3.15, 2.14, 26.26], [4.71, 8.33, 26.33], [4.72, 5.23, 26.29], [3.15, 9.57, 26.89], [3.15, 0.52, 27.44], [4.72, 2.91, 27.32], [3.16, 5.2, 28.17], [4.71, 7.76, 28.31], [4.66, 10.66, 30.01], [0.03, 2.87, 29.08], [4.72, 5.94, 29.24], [3.1, 12.03, 30.2], [3.11, 9.01, 29.25], [4.73, 1.15, 30.3], [4.57, 4.09, 30.2], [0.04, 6.76, 30.36], [1.76, 6.07, 56.26], [0.14, 4.47, 55.03], [0.2, 7.59, 55.06], [3.4, 7.66, 55.03], [3.33, 10.68, 55.06], [4.91, 6.06, 53.44], [1.77, 9.14, 53.44], [3.33, 4.53, 51.87], [3.34, 7.61, 51.87], [0.2, 7.6, 51.87], [0.19, 4.52, 51.87], [1.76, 6.06, 50.29], [4.91, 9.14, 50.29], [0.19, 10.67, 48.71], [0.19, 7.6, 48.71], [3.34, 7.6, 48.71], [3.34, 10.67, 48.71], [4.91, 6.06, 47.13], [1.76, 9.14, 47.13], [3.34, 10.67, 45.55], [3.34, 7.6, 45.55], [0.19, 7.6, 45.55], [0.19, 10.67, 45.55], [1.76, 6.06, 43.98], [4.91, 9.14, 43.98], [0.19, 4.53, 42.4], [0.19, 7.6, 42.4], [3.34, 7.6, 42.4], [3.34, 4.53, 42.4], [4.91, 6.06, 40.82], [1.76, 9.14, 40.82], [3.34, 10.67, 39.24], [3.34, 7.6, 39.24], [0.19, 7.6, 39.24], [0.19, 10.67, 39.24], [1.76, 6.06, 37.66], [4.91, 9.14, 37.66], [0.2, 10.66, 36.16], [0.2, 7.59, 36.01], [3.34, 7.59, 36.11], [3.34, 10.68, 36.07], [4.89, 6.08, 34.4], [1.76, 9.12, 34.53], [3.17, 10.9, 32.86], [3.37, 7.76, 33.02], [0.14, 7.39, 32.49], [6.32, 4.34, 33.11], [4.75, 9.44, 31.61], [1.76, 12.21, 56.26], [0.14, 10.62, 55.03], [0.2, 1.45, 55.06], [3.4, 1.51, 55.03], [3.33, 4.54, 55.06], [4.91, 12.21, 53.44], [1.77, 2.99, 53.44], [3.33, 10.68, 51.87], [3.34, 1.46, 51.87], [0.2, 1.45, 51.87], [0.19, 10.67, 51.87], [1.76, 12.21, 50.29], [4.91, 2.99, 50.29], [0.19, 4.53, 48.71], [0.19, 1.45, 48.71], [3.34, 1.45, 48.71], [3.34, 4.53, 48.71], [4.91, 12.21, 47.13], [1.76, 2.99, 47.13], [3.34, 4.53, 45.55], [3.34, 1.45, 45.55], [0.19, 1.45, 45.55], [0.19, 4.53, 45.55], [1.76, 12.21, 43.98], [4.91, 2.99, 43.98], [0.19, 10.67, 42.4], [0.19, 1.45, 42.4], [3.34, 1.45, 42.4], [3.34, 10.67, 42.4], [4.91, 12.21, 40.82], [1.76, 2.99, 40.82], [3.34, 4.53, 39.24], [3.34, 1.45, 39.24], [0.19, 1.45, 39.24], [0.19, 4.53, 39.24], [1.76, 12.21, 37.66], [4.91, 2.99, 37.66], [0.17, 4.54, 36.13], [0.22, 1.45, 36.01], [3.34, 1.47, 36.18], [3.31, 4.54, 35.99], [4.93, 12.21, 34.56], [1.76, 3.0, 34.48], [3.04, 4.81, 31.71], [3.56, 1.65, 33.24], [0.6, 1.23, 32.42], [0.13, 10.58, 33.13], [4.96, 2.81, 31.62]], "largest_force_eV_per_A": 0.045}, "notes_on_the_results": {"warnings": ["Alone, the slab of CaPtO₃ carries a field, by which its bare levels were moved 0.16 eV.", "Alone, the slab of CaPtO₃ has states deep in its gap, as a face that isn't fully reconstructed does. Its bare levels, the dipole and the work may therefore be far from a real surface's, and so may the line-up where the crystals hardly bond.", "The slab of HoNiSb carries a field, by which its levels are put 0.29 eV higher at the interface than in its middle. The values are less sure for that.", "Alone, the slab of HoNiSb has states deep in its gap, as a face that isn't fully reconstructed does. Its bare levels, the dipole and the work may therefore be far from a real surface's, and so may the line-up where the crystals hardly bond.", "The joined cell has next to no gap in r²SCAN, so the offsets depend on how the states there are filled.", "The joined cell has rearranged, moving an atom of O in CaPtO₃ by 1.3 Å and an atom of Ho in HoNiSb by 1.3 Å, and another search could end elsewhere."]}, "run_times": ["structure search with the learned potential PET-MAD and D3 (256 atoms): 585 s on 16 vCPUs (AMD EPYC).", "r²SCAN+rVV10 potentials and edges of a bulk crystal in our DFT code, 2 runs (3 to 10 atoms): 5 to 6 s each on 16 vCPUs (AMD EPYC).", "HSE06 band edges of a bulk crystal in our DFT code (10 atoms): 6 s on 16 vCPUs (AMD EPYC).", "HSE06 band edges of a bulk crystal in our DFT code (3 atoms): 23 s on 16 vCPUs (AMD EPYC).", "r²SCAN+rVV10 relaxation of a slab in our DFT code, 3 runs (96 to 256 atoms): 641 to 2,740 s each on 16 vCPUs (Intel Xeon).", "r²SCAN+rVV10 single point of a slab in our DFT code, 3 runs (96 to 256 atoms): 213 to 999 s each on 16 vCPUs (Intel Xeon)."]}